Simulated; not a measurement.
{"formula": "Ba5Ru3O12", "space_group": "Pnma", "property": "orbital make-up of the electronic states", "method": {"name": "r²SCAN, with Löwdin's projections of the states", "program": "our DFT code", "known_error": "In our tests on 61 crystals, our DFT code and VASP agreed within 0.05 eV on a centre and 1 point on a share nine times in ten, but another choice of orbitals often changes a share by 10 to 60% of itself, and typically moves a centre by 0.1 eV, or by 0.3 for an early metal's d and 0.7 for a metal's p."}, "notes": ["Our DFT code projects the states on free atoms' orbitals, made orthogonal by Löwdin's method, and our own script averages over energy, so counts and shares are approximate.", "A shell's centre is the mean energy of the middle 80% of its filled states, over all its element's atoms, and its marks are the means around their 10% and 90% points. Its count includes its share of the bonds, so a formally empty shell has one too.", "What a shell has below the lowest energy that is counted, as in the 2s bands of N, O and F, is left out, so its count can be short.", "Energies are from the valence-band top, and states are counted down to −12 eV, or −17 for Ba 5p. A shell may have gaps between its marks, so its centre is a mean and needn't be a level. Weight in a distant band can pull a mark far out, and the centre too.", "The shares of the highest filled and the lowest empty state are means over any states that are degenerate with them. Those within 0.3 eV can differ, since a flatter band nearby can outweigh that state.", "The rest of the states lies in shells that aren't named, such as most elements' outer s, or in no orbital, as between the atoms. Most metals' empty p shells aren't projected on, so their neighbours' counts and shares take in part of that weight.", "The empty d shell of Ba is projected on for the shares, and not for the counts.", "The d shell of Ba is wide enough to take in part of the neighbours' states, so its weight in the filled states can be too high.", "These states are calculated without spin–orbit coupling, which would split Ba 5p.", "The remaining notes are on the crystal's structure and ground state.", "r²SCAN can choose the wrong magnetic order, or give one to a crystal that really has none."], "caution": "The crystal's structure or ground state is in some doubt; see the notes after the results.", "values": {"filled_shells": {"Ba 5p": {"electrons_per_atom": 5.9, "centre_eV": -12.27, "lower_mark_eV": -12.6, "upper_mark_eV": -11.1}, "Ru 4d": {"electrons_per_atom": 5.7, "centre_eV": -4.64, "lower_mark_eV": -6.6, "upper_mark_eV": -0.8}, "O 2p": {"electrons_per_atom": 5.0, "centre_eV": -3.6, "lower_mark_eV": -6.1, "upper_mark_eV": -1.7}}, "shares_within_0.3_eV_of_the_valence_band_top_percent": {"Ru 4d": 60, "O 2p": 34, "Ba 5d": 4, "the rest": 2}, "shares_within_0.3_eV_of_the_conduction_band_bottom_percent": {"Ru 4d": 62, "O 2p": 31, "Ba 5d": 5, "the rest": 3}, "shares_of_the_highest_filled_state_percent": {"Ru 4d": 57, "O 2p": 39, "Ba 5d": 3, "the rest": 2}, "shares_of_the_lowest_empty_state_percent": {"Ru 4d": 64, "O 2p": 28, "Ba 5d": 6, "the rest": 3}}, "structure": {"cell": {"a": 10.93, "b": 5.883, "c": 19.743}, "sites": [["Ba", "4c", 0.0255, 0.25, 0.0734], ["Ba", "4c", 0.0447, 0.25, 0.6763], ["Ba", "4c", 0.1841, 0.25, 0.8694], ["Ba", "4c", 0.1986, 0.25, 0.2453], ["Ba", "4c", 0.3873, 0.25, 0.0301], ["Ru", "4c", 0.1938, 0.25, 0.4301], ["Ru", "4c", 0.2838, 0.25, 0.5573], ["Ru", "4c", 0.3784, 0.25, 0.6727], ["O", "4c", 0.1086, 0.25, 0.5231], ["O", "4c", 0.2815, 0.25, 0.7522], ["O", "4c", 0.3089, 0.25, 0.3597], ["O", "4c", 0.4637, 0.25, 0.5802], ["O", "8d", 0.0177, 0.5205, 0.205], ["O", "8d", 0.0965, 0.0164, 0.3954], ["O", "8d", 0.1924, 0.5258, 0.9836], ["O", "8d", 0.2429, 0.5158, 0.1295]], "relaxed_in": "r²SCAN", "starting_structure": "a guess, made by putting other elements into another crystal's structure, and relaxing or resizing it with learned potentials"}, "ground_state": {"method": "r²SCAN", "program": "our DFT code", "energy_above_hull_meV_per_atom": 0, "magnetic_order": "antiferromagnetic"}, "notes_on_the_results": {"notes": ["The highest energy at which Ba 5p holds most of the states is −11.78 eV, and the next band begins 4.60 eV above that.", "The remaining notes are on the crystal's structure and ground state.", "Without a U, the gap in r²SCAN of a compound with moments on an open d shell can be several times too narrow.", "The ground state leaves out spin–orbit coupling, which is strong on Ru, and can change or remove the moments, and with them the order and any gap."]}, "run_times": {"this_property": ["Our DFT code, r²SCAN single point with density of states, 2 runs (80 atoms, 45 k-points, 150-point k-mesh for the density of states, spin-polarised): 24 to 34 min each on 16 vCPUs (AMD EPYC).", "Of these, the runs added for the analysis of the shells (methods run: r²SCAN) used 9.1 vCPU-hours.", "Of these, the runs added for the analysis of the band edges (methods run: r²SCAN) used 6.4 vCPU-hours.", "A calculation may also rest on runs that weren't added for it."]}}